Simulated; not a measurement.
{"formula": "Sr8P5Te", "space_group": "I-4", "property": "Bader charges", "method": {"name": "r²SCAN+rVV10, with Bader's analysis of the density", "program": "our DFT code", "known_error": "In our tests on over 100 crystals, our DFT code's and VASP's mean charges of an element differed by 0.01 e in the median, and by about 0.3 e at most, in perchlorates, where our DFT code's match a calculation with all the electrons."}, "notes": ["A Bader charge is not an oxidation state: in a salt it's usually smaller, and in an alloy it also counts how the atoms share the space.", "Our own script averages the atoms' charges, and gives any maximum of the density on a bond between two like atoms of a non-metal or metalloid to those atoms.", "Electrons between the atoms, as in an electride, count as an atom's unless the density has a maximum there.", "The values leave out spin–orbit coupling."], "values": {"mean_charges_e": {"Sr": 1.39, "P": -1.94, "Te": -1.47}, "mean_basin_volumes_Å3": {"Sr": 20.1, "P": 40.1, "Te": 45.6}}, "structure": {"cell": {"a": 9.361, "c": 9.281}, "sites": [["Sr", "8g", 0.0673, 0.3131, 0.9369], ["Sr", "8g", 0.0738, 0.1687, 0.3093], ["P", "2a", 0, 0, 0], ["P", "8g", 0.128, 0.2483, 0.623], ["Te", "2c", 0, 0.5, 0.25]], "relaxed_in": "r²SCAN+rVV10", "starting_structure": "a guess, made by putting other elements into another crystal's structure, and relaxing or resizing it with learned potentials"}, "ground_state": {"method": "r²SCAN+rVV10", "program": "our DFT code", "energy_above_hull_meV_per_atom": 16, "magnetic_order": "none"}, "notes_on_the_results": {"notes": ["The remaining notes are on the crystal's structure and ground state.", "The ground state's Fermi level lies about 0.3 eV below a gap of about 2.0 eV, with 1 hole between them for every 14 atoms."]}, "run_times": {"this_property": ["Our DFT code, r²SCAN+rVV10 single point with Bader charges (14 atoms, 6×6×6 k-mesh): 21 s on 16 vCPUs (AMD EPYC)."]}}